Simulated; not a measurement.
{"formula": "Ba7Ga4Ge9", "space_group": "Fmm2", "property": "orbital make-up of the electronic states", "method": {"name": "r²SCAN, with Löwdin's projections of the states", "program": "our DFT code", "known_error": "In our tests on 61 crystals, our DFT code and VASP agreed within 0.05 eV on a centre and 1 point on a share nine times in ten, but another choice of orbitals often changes a share by 10 to 60% of itself, and typically moves a centre by 0.1 eV, or by 0.3 for an early metal's d and 0.7 for a metal's p."}, "notes": ["Our DFT code projects the states on free atoms' orbitals, made orthogonal by Löwdin's method, and our own script averages over energy, so counts and shares are approximate.", "A shell's centre is the mean energy of the middle 80% of its filled states, over all its element's atoms, and its marks are the means around their 10% and 90% points. Its count includes its share of the bonds, so a formally empty shell has one too.", "Energies are from the Fermi level, and states are counted down to −17 eV. A shell may have gaps between its marks, so its centre is a mean and needn't be a level. Weight in a distant band can pull a mark far out, and the centre too.", "Densities of states are of both spins, and are converged to about 5%, except beside narrow peaks and in dips. Those at the Fermi level are averaged over about 0.1 eV, so beside a steep edge they take in its tail.", "The rest of the states lies in shells that aren't named, such as most elements' outer s, or in no orbital, as between the atoms. Most metals' empty p shells aren't projected on, so their neighbours' counts and shares take in part of that weight.", "The empty d shell of Ba is projected on for the shares, and not for the counts.", "The d shell of Ba is wide enough to take in part of the neighbours' states, so its weight at the Fermi level can be too high.", "These states are calculated without spin–orbit coupling, which would split Ba 5p."], "structure": {"cell": {"a": 10.32, "b": 25.84, "c": 8.626}, "sites": [["Ba", "4a", 0, 0, 0], ["Ba", "8b", 0.25, 0.25, 0.0811], ["Ba", "16e", 0.2252, 0.1028, 0.3366], ["Ga", "8c", 0, 0.0621, 0.64], ["Ga", "8c", 0, 0.2015, 0.8386], ["Ge", "4a", 0, 0, 0.3963], ["Ge", "8c", 0, 0.1455, 0.0693], ["Ge", "8c", 0, 0.1562, 0.5894], ["Ge", "8c", 0, 0.203, 0.3224], ["Ge", "8d", 0.1881, 0, 0.6067]], "relaxed_in": "r²SCAN", "starting_structure": "a guess, made by putting other elements into another crystal's structure, and relaxing or resizing it with learned potentials"}, "values": {"filled_shells": {"Ba 5p": {"electrons_per_atom": 6.0, "centre_eV": -13.91, "lower_mark_eV": -14.2, "upper_mark_eV": -13.4}, "Ga 4s": {"electrons_per_atom": 1.2, "centre_eV": -6.83, "lower_mark_eV": -10.7, "upper_mark_eV": -3.2}, "Ga 4p": {"electrons_per_atom": 2.4, "centre_eV": -3.62, "lower_mark_eV": -10.3, "upper_mark_eV": -1.0}, "Ge 4s": {"electrons_per_atom": 1.5, "centre_eV": -8.26, "lower_mark_eV": -10.8, "upper_mark_eV": -4.1}, "Ge 4p": {"electrons_per_atom": 3.3, "centre_eV": -2.47, "lower_mark_eV": -7.3, "upper_mark_eV": -0.8}}, "states_at_the_fermi_level_per_eV_per_atom": 0.37, "mean_states_per_eV_per_atom_in_ranges_from_the_fermi_level": {"−1.5 to 0 eV": 0.4, "−0.3 to 0 eV": 0.32, "0 to 0.3 eV": 0.3, "0 to 1.5 eV": 0.42}, "shares_at_the_fermi_level_percent": {"Ba 5d": 46, "Ge 4p": 32, "Ga 4p": 10, "Ge 4s": 4, "Ga 4s": 3, "the rest": 4}, "states_at_the_fermi_level_per_eV_per_atom_of_its_element": {"Ba 5d": 0.49, "Ga 4s": 0.06, "Ga 4p": 0.18, "Ge 4s": 0.036, "Ge 4p": 0.27}}, "ground_state": {"method": "r²SCAN", "program": "our DFT code", "energy_above_hull_meV_per_atom": 2, "magnetic_order": "none"}, "notes_on_the_results": {"notes": ["Within 1.5 eV of the Fermi level the density of states, per eV and atom and averaged over about 0.1 eV, is highest (0.88) at the lower end of that range. Within 1.5 eV of the Fermi level it is lowest (0.21) at +0.30 eV."]}, "run_times": {"this_property": ["Our DFT code, r²SCAN single point with density of states, 2 runs (20 atoms, 6×6×6 k-mesh, 10×10×10 k-mesh for the density of states): 3.5 to 4.3 min each on 16 vCPUs (AMD EPYC).", "Of these, the runs added for the analysis of the shells (methods run: r²SCAN) used 56 vCPU-minutes.", "Of these, the runs added for the analysis of the Fermi level (methods run: r²SCAN) used 69 vCPU-minutes.", "A calculation may also rest on runs that weren't added for it."]}}